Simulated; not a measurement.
{"material": "amorphous Al₆₉Si₁₈Sc₁₃ oxide", "family": "silicate, aluminate and oxynitride glasses", "design": {"Al": 69, "Mg": 0, "Sr": 0, "La": 0, "Y": 0, "Sc": 13, "Ta": 0, "Ti": 0, "nitrogen": 0}, "nominal_atomic_percent": {"Al": 26.64, "Si": 6.95, "Sc": 5.02, "O": 61.39}, "method": "One small cell of this glass, which a learned potential quenched from the melt. r²SCAN in the DFT code relaxed the atoms without spin, in a cell whose volume the potential had set, and HSE06 was run on the result. A gap lies between a cell's highest filled and lowest empty levels at Γ, so tail and defect states count. The formation energy is from the elements' crystals and O₂ and N₂ molecules, with no correction. The quench is many orders of magnitude faster than any real melt's, and the glass has no hydrogen or pores, so a deposited film may be denser or lighter. This composition may crystallise or unmix when it is really melted.", "check_against_measurements": "None of these values has been checked against measurements.", "atoms_in_the_cell": {"Al": 22, "O": 51, "Sc": 4, "Si": 6}, "shows_crystalline_order": false, "formation_energy_ev_per_atom": -3.14, "r2scan_gap_ev": 4.292, "hse06_gap_ev": 5.385, "relaxation": {"converged": true, "steps": 7, "energy_change_ev": -0.107, "largest_force_left_ev_per_angstrom": 0.015}, "structure_from_the_learned_potential": {"cubic_cell_side_angstrom": 10.028, "positions_angstrom": {"Al": [[3.642, 8.384, 8.385], [1.252, 9.756, 8.086], [2.735, 1.617, 2.08], [2.519, 4.026, 9.547], [5.512, 7.592, 3.057], [4.479, 5.868, 9.023], [1.043, 2.988, 4.289], [0.429, 2.556, 6.768], [6.138, 9.555, 5.513], [2.416, 5.146, 6.465], [8.716, 8.037, 2.863], [0.644, 9.422, 0.81], [8.292, 8.588, 7.687], [1.74, 7.043, 0.268], [5.608, 4.734, 1.187], [7.374, 9.35, 0.739], [5.247, 6.588, 6.096], [8.985, 5.33, 3.339], [4.265, 4.819, 3.88], [2.37, 8.696, 2.834], [8.635, 0.982, 4.122], [5.724, 2.068, 5.054]], "O": [[9.466, 6.847, 4.071], [6.853, 3.524, 1.319], [1.529, 5.295, 0.593], [9.042, 9.298, 4.197], [4.737, 0.658, 5.661], [1.533, 3.728, 5.831], [1.056, 8.41, 9.397], [1.548, 1.178, 6.954], [9.289, 3.062, 0.467], [9.805, 9.288, 7.176], [6.84, 2.811, 6.296], [3.166, 4.913, 8.057], [9.083, 9.142, 1.475], [3.35, 7.125, 9.633], [4.23, 1.457, 1.25], [2.757, 4.822, 3.041], [3.814, 5.695, 5.418], [8.578, 7.104, 6.766], [2.539, 8.854, 7.087], [4.107, 4.49, 0.261], [4.022, 8.345, 2.817], [1.322, 7.725, 1.813], [6.443, 5.385, 6.337], [1.187, 3.22, 8.633], [1.83, 8.926, 4.482], [8.563, 6.237, 1.892], [6.912, 0.817, 4.552], [6.956, 8.31, 2.341], [9.098, 2.128, 7.963], [8.947, 4.448, 6.672], [5.333, 1.733, 8.839], [9.752, 2.063, 5.076], [0.591, 0.777, 9.593], [4.939, 3.286, 4.197], [6.109, 5.829, 9.871], [0.984, 6.228, 6.592], [9.526, 5.8, 8.857], [2.009, 3.016, 1.204], [0.362, 4.183, 3.011], [8.514, 1.812, 2.619], [7.907, 8.281, 9.364], [5.76, 7.892, 4.938], [5.356, 5.76, 2.743], [5.701, 9.491, 0.215], [2.312, 1.902, 3.788], [4.823, 7.197, 7.681], [7.897, 4.4, 4.313], [7.667, 1.116, 0.205], [1.853, 0.122, 1.887], [7.017, 9.657, 7.056], [3.445, 9.948, 9.165]], "Sc": [[7.074, 1.484, 8.075], [8.046, 6.367, 0.01], [0.22, 8.131, 5.458], [2.717, 0.331, 5.598]], "Si": [[7.491, 4.286, 5.856], [0.021, 2.283, 9.31], [1.655, 4.423, 1.978], [7.981, 2.382, 1.238], [9.542, 5.877, 7.262], [4.686, 0.683, 9.928]]}}, "structure_relaxed_by_dft": {"cubic_cell_side_angstrom": 10.028, "positions_angstrom": {"Al": [[3.688, 8.394, 8.447], [1.293, 9.736, 8.113], [2.726, 1.605, 2.091], [2.531, 4.036, 9.552], [5.495, 7.603, 3.045], [4.493, 5.872, 9.052], [1.05, 2.978, 4.289], [0.456, 2.496, 6.755], [6.173, 9.58, 5.496], [2.39, 5.172, 6.47], [8.706, 8.019, 2.841], [0.629, 9.428, 0.826], [8.31, 8.613, 7.682], [1.783, 7.065, 0.324], [5.623, 4.722, 1.2], [7.357, 9.338, 0.723], [5.224, 6.627, 6.099], [8.978, 5.312, 3.315], [4.261, 4.849, 3.895], [2.351, 8.689, 2.858], [8.645, 0.98, 4.1], [5.721, 2.081, 5.028]], "O": [[9.439, 6.834, 4.058], [6.83, 3.479, 1.343], [1.553, 5.306, 0.602], [9.019, 9.287, 4.185], [4.763, 0.669, 5.664], [1.533, 3.718, 5.843], [1.096, 8.411, 9.437], [1.597, 1.152, 6.972], [9.26, 3.069, 0.431], [9.85, 9.264, 7.182], [6.828, 2.821, 6.288], [3.148, 4.954, 8.067], [9.06, 9.131, 1.46], [3.404, 7.145, 9.706], [4.231, 1.44, 1.279], [2.765, 4.849, 3.034], [3.78, 5.741, 5.418], [8.55, 7.137, 6.738], [2.59, 8.82, 7.122], [4.125, 4.47, 0.255], [4.01, 8.373, 2.837], [1.298, 7.713, 1.859], [6.386, 5.383, 6.245], [1.222, 3.191, 8.655], [1.813, 8.932, 4.514], [8.566, 6.199, 1.858], [6.916, 0.843, 4.505], [6.948, 8.285, 2.329], [9.131, 2.125, 7.942], [8.895, 4.494, 6.634], [5.329, 1.711, 8.858], [9.769, 2.043, 5.073], [0.574, 0.776, 9.605], [4.929, 3.317, 4.205], [6.13, 5.809, 9.876], [0.945, 6.237, 6.574], [9.497, 5.805, 8.825], [2.024, 3.022, 1.209], [0.378, 4.172, 3.016], [8.57, 1.786, 2.579], [7.899, 8.275, 9.343], [5.757, 7.919, 4.944], [5.343, 5.77, 2.747], [5.674, 9.46, 0.214], [2.322, 1.903, 3.795], [4.847, 7.196, 7.712], [7.877, 4.366, 4.262], [7.646, 1.11, 0.181], [1.838, 0.112, 1.907], [7.042, 9.702, 7.049], [3.419, 9.969, 9.192]], "Sc": [[7.04, 1.528, 8.066], [8.049, 6.38, 10.014], [0.19, 8.136, 5.432], [2.763, 0.267, 5.642]], "Si": [[7.466, 4.292, 5.815], [0.025, 2.28, 9.303], [1.669, 4.425, 1.983], [7.981, 2.36, 1.218], [9.497, 5.902, 7.234], [4.676, 0.668, 9.959]]}}, "run_times": ["a learned potential's quench at 7 K/ps in LAMMPS, 4 melts to a run, 4 runs (396 to 399 atoms): 4,902 to 4,999 s each on 4 vCPUs (AMD EPYC).", "a learned potential's quench of 6 small cells in LAMMPS (83 atoms): 186 s on 4 vCPUs (AMD EPYC).", "r²SCAN relaxation, 6 runs (80 to 83 atoms): 28 to 82 s each on 16 vCPUs (Intel Xeon).", "r²SCAN single point, 6 runs (80 to 83 atoms): 7 to 19 s each on 16 vCPUs (Intel Xeon).", "HSE06 single point, 6 runs (80 to 83 atoms): 24 to 33 s each on 16 vCPUs (Intel Xeon)."]}